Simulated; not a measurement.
{"formula": "GaGeCl", "space_group": "Cmcm", "property": "orbital make-up of the electronic states", "method": {"name": "r²SCAN+rVV10, with Löwdin's projections of the states", "program": "our DFT code", "known_error": "In our tests on 61 crystals, our DFT code and VASP agreed within 0.05 eV on a centre and 1 point on a share nine times in ten, but another choice of orbitals often changes a share by 10 to 60% of itself, and typically moves a centre by 0.1 eV, or by 0.3 for an early metal's d and 0.7 for a metal's p."}, "notes": ["Our DFT code projects the states on free atoms' orbitals, made orthogonal by Löwdin's method, and our own script averages over energy, so counts and shares are approximate.", "A shell's centre is the mean energy of the middle 80% of its filled states, over all its element's atoms, and its marks are the means around their 10% and 90% points. Its count includes its share of the bonds, so a formally empty shell has one too.", "Energies are from the valence-band top, and states are counted down to −17 eV. A shell may have gaps between its marks, so its centre is a mean and needn't be a level. Weight in a distant band can pull a mark far out, and the centre too.", "The shares of the highest filled and the lowest empty state are means over any states that are degenerate with them. Those within 0.3 eV can differ, since a flatter band nearby can outweigh that state.", "The rest of the states lies in shells that aren't named, such as most elements' outer s, or in no orbital, as between the atoms."], "caution": "The crystal's structure or ground state is in some doubt; see the notes after the results.", "values": {"filled_shells": {"Ga 4s": {"electrons_per_atom": 1.1, "centre_eV": -6.79, "lower_mark_eV": -10.0, "upper_mark_eV": -2.4}, "Ga 4p": {"electrons_per_atom": 1.4, "centre_eV": null, "lower_mark_eV": null, "upper_mark_eV": -1.5}, "Ge 4s": {"electrons_per_atom": 1.2, "centre_eV": -9.11, "lower_mark_eV": -11.5, "upper_mark_eV": -5.1}, "Ge 4p": {"electrons_per_atom": 2.8, "centre_eV": -3.33, "lower_mark_eV": -8.3, "upper_mark_eV": -1.3}, "Cl 3p": {"electrons_per_atom": 5.3, "centre_eV": -4.8, "lower_mark_eV": -6.9, "upper_mark_eV": -3.1}}, "shares_within_0.3_eV_of_the_valence_band_top_percent": {"Ge 4p": 44, "Ga 4p": 41, "Cl 3p": 9, "Ga 4s": 3, "Ge 4s": 1, "the rest": 2}, "shares_within_0.3_eV_of_the_conduction_band_bottom_percent": {"Ga 4p": 36, "Ga 4s": 19, "Ge 4s": 17, "Ge 4p": 13, "Cl 3p": 4, "the rest": 10}, "shares_of_the_highest_filled_state_percent": {"Ge 4p": 45, "Ga 4p": 43, "Cl 3p": 11, "the rest": 1}, "shares_of_the_lowest_empty_state_percent": {"Ga 4s": 37, "Ge 4s": 24, "Ga 4p": 21, "Cl 3p": 6, "the rest": 12}}, "structure": {"cell": {"a": 4.261, "b": 17.844, "c": 3.805}, "sites": [["Ga", "4c", 0, 0.107, 0.25], ["Ge", "4c", 0, 0.542, 0.25], ["Cl", "4c", 0, 0.8106, 0.25]], "relaxed_in": "r²SCAN+rVV10", "starting_structure": "a guess, made by putting other elements into another crystal's structure, and relaxing or resizing it with learned potentials"}, "ground_state": {"method": "r²SCAN+rVV10", "program": "our DFT code", "energy_above_hull_meV_per_atom": 16, "magnetic_order": "none"}, "notes_on_the_results": {"notes": ["Part of Ga 4p lies far down, among the s bands, which pull its lower mark down to −10.1 eV, and can pull its centre too, which comes out at −4.83 eV, so neither is given as a value.", "The remaining notes are on the crystal's structure and ground state.", "At its size, the gap in r²SCAN+rVV10 is typically 20 to 40% too narrow, by our tests, and can be under half the real one."]}, "run_times": {"this_property": ["Our DFT code, r²SCAN+rVV10 single point with density of states (6 atoms, 392 k-points, 2,940-point k-mesh for the density of states): 25 s on 16 vCPUs (Intel Xeon)."]}}